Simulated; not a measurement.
{"series": "added HCl (3/2 for each (1×1) cell), on bare (001) faces of the class: oxide", "what_changes": "the material, and with it the slab's cell and thickness", "about": "These values are gathered from the members' own records, and the series may have further members that aren't given here. A pair of members is compared in the methods that have both. The methods disagree on it if two put it in opposite orders, each by more than any stated margin, and it's otherwise too close to tell if one is within that margin. Signs are counted likewise. A percentage is null where the mean size is within the margin. Agreement between methods doesn't show that they're right.", "quantities": [{"quantity": "the mean energy of HCl(g) → HCl(surface, split or whole), in eV", "methods_and_checks": [{"for": ["a rearranged form of bare monoclinic HfO₂(001), at 5.7 per nm²", "a rearranged form of bare monoclinic ZrO₂(001), at 5.6 per nm²"], "about": "r²SCAN+rVV10, on the lowest structures that a search on learned potentials and DFT's relaxations found. A mean or a change counts from the starting surface. RPBE, rev-vdW-DF2 and HSE06 are single points on the r²SCAN+rVV10 structures and lattice, and of those only rev-vdW-DF2 has dispersion. The cell keeps the untreated lattice, so a modified layer can be strained. Energies have no zero-point, thermal or spin–orbit terms, and none is a barrier. These values haven't been checked against measurements. The starting surface is a rearranged form, which a search with nothing added found below the surface as it was first made."}, {"for": ["bare monoclinic WO₃(001), at 2.8 per nm²"], "about": "r²SCAN+rVV10, on the lowest structures that a search on learned potentials and DFT's relaxations found. A mean or a change counts from the starting surface. RPBE, rev-vdW-DF2 and HSE06 are single points on the r²SCAN+rVV10 structures and lattice, and of those only rev-vdW-DF2 has dispersion. The cell keeps the untreated lattice, so a modified layer can be strained. Energies have no zero-point, thermal or spin–orbit terms, and none is a barrier. These values haven't been checked against measurements."}], "members": [{"member": "a rearranged form of bare monoclinic HfO₂(001), at 5.7 per nm²", "note": "Back bonds broken in the cell: 2. Added atoms that lie beneath a neighbour, other than H on N, O or a halogen: 0. Still whole: 0 of the 6 HCl. New bonds among the surface's own atoms: 3 Hf–O. These changes count from the rearranged start. Of the back bonds of the surface as it was first made it breaks fewer (none), so some may only undo that rearrangement.", "r²SCAN+rVV10": -1.8, "RPBE": -0.75, "rev-vdW-DF2": -1.51, "HSE06": -1.4}, {"member": "a rearranged form of bare monoclinic ZrO₂(001), at 5.6 per nm²", "note": "Back bonds broken in the cell: 2. Added atoms that lie beneath a neighbour, other than H on N, O or a halogen: 0. Still whole: 0 of the 6 HCl. New bonds among the surface's own atoms: 2 Zr–O. These changes count from the rearranged start. Of the back bonds of the surface as it was first made it breaks fewer (none), so some may only undo that rearrangement.", "r²SCAN+rVV10": -1.76, "RPBE": -0.75, "rev-vdW-DF2": -1.49, "HSE06": -1.37}, {"member": "bare monoclinic WO₃(001), at 2.8 per nm²", "note": "The added atoms lie on the surface, and break none of its back bonds. Still whole: 0 of the 3 HCl. Formed, and still on the surface: 1 H₂O (1 bonded to an atom of the surface).", "r²SCAN+rVV10": -0.92, "RPBE": 0.05, "rev-vdW-DF2": -0.75, "HSE06": -0.45}], "agreement": {"margin": 0.03, "all methods": {"on_each_member's_sign": {"agree": 2, "disagree": 1}, "on_each_pair's_order": {"agree": 2, "disagree": 0, "too_close_to_tell": 1}}, "RPBE against r²SCAN+rVV10": {"on_each_member's_sign": {"agree": 2, "disagree": 1}, "on_each_pair's_order": {"agree": 2, "disagree": 0, "too_close_to_tell": 1}, "mean_difference": 1.01, "mean_absolute_difference_as_percent_of_the_mean_size": 67.6, "mean_absolute_difference_in_changes_between_members_as_percent_of_their_mean_size": 9.1}, "rev-vdW-DF2 against r²SCAN+rVV10": {"on_each_member's_sign": {"agree": 3, "disagree": 0}, "on_each_pair's_order": {"agree": 2, "disagree": 0, "too_close_to_tell": 1}, "mean_difference": 0.243, "mean_absolute_difference_as_percent_of_the_mean_size": 16.3, "mean_absolute_difference_in_changes_between_members_as_percent_of_their_mean_size": 13.6}, "HSE06 against r²SCAN+rVV10": {"on_each_member's_sign": {"agree": 3, "disagree": 0}, "on_each_pair's_order": {"agree": 2, "disagree": 0, "too_close_to_tell": 1}, "mean_difference": 0.42, "mean_absolute_difference_as_percent_of_the_mean_size": 28.1, "mean_absolute_difference_in_changes_between_members_as_percent_of_their_mean_size": 9.1}}}, {"quantity": "the rise of the vacuum level over the slab's inside, in eV", "methods_and_checks": [{"for": ["a rearranged form of bare monoclinic HfO₂(001), at 5.7 per nm²", "a rearranged form of bare monoclinic ZrO₂(001), at 5.6 per nm²"], "about": "r²SCAN+rVV10, on the lowest structures that a search on learned potentials and DFT's relaxations found. A mean or a change counts from the starting surface. RPBE, rev-vdW-DF2 and HSE06 are single points on the r²SCAN+rVV10 structures and lattice, and of those only rev-vdW-DF2 has dispersion. The cell keeps the untreated lattice, so a modified layer can be strained. Energies have no zero-point, thermal or spin–orbit terms, and none is a barrier. These values haven't been checked against measurements. The starting surface is a rearranged form, which a search with nothing added found below the surface as it was first made. A rebuilt layer's shift of levels depends on the structure that its search ended in, which all the methods share. In 76 such layers a second search moved it by a mean 22% (0.24 eV) in r²SCAN+rVV10, and by up to 2 eV, with a change of sign. It moved 78 plain overlayers' shifts by a mean 4%, and seven of those by 0.05 to 0.5 eV."}, {"for": ["bare monoclinic WO₃(001), at 2.8 per nm²"], "about": "r²SCAN+rVV10, on the lowest structures that a search on learned potentials and DFT's relaxations found. A mean or a change counts from the starting surface. RPBE, rev-vdW-DF2 and HSE06 are single points on the r²SCAN+rVV10 structures and lattice, and of those only rev-vdW-DF2 has dispersion. The cell keeps the untreated lattice, so a modified layer can be strained. Energies have no zero-point, thermal or spin–orbit terms, and none is a barrier. These values haven't been checked against measurements."}], "members": [{"member": "a rearranged form of bare monoclinic HfO₂(001), at 5.7 per nm²", "r²SCAN+rVV10": 0.05, "RPBE": 0.13, "rev-vdW-DF2": 0.02, "HSE06": 0.03}, {"member": "a rearranged form of bare monoclinic ZrO₂(001), at 5.6 per nm²", "r²SCAN+rVV10": 0.24, "RPBE": 0.28, "rev-vdW-DF2": 0.17, "HSE06": 0.21}, {"member": "bare monoclinic WO₃(001), at 2.8 per nm²", "r²SCAN+rVV10": 0.15, "RPBE": 0.16, "rev-vdW-DF2": 0.1, "HSE06": 0.17}], "agreement": {"margin": 0.03, "all methods": {"on_each_member's_sign": {"agree": 2, "disagree": 0, "too_close_to_tell": 1}, "on_each_pair's_order": {"agree": 2, "disagree": 0, "too_close_to_tell": 1}}, "RPBE against r²SCAN+rVV10": {"on_each_member's_sign": {"agree": 3, "disagree": 0}, "on_each_pair's_order": {"agree": 2, "disagree": 0, "too_close_to_tell": 1}, "mean_difference": 0.0433, "mean_absolute_difference_as_percent_of_the_mean_size": 29.5, "mean_absolute_difference_in_changes_between_members_as_percent_of_their_mean_size": 36.8}, "rev-vdW-DF2 against r²SCAN+rVV10": {"on_each_member's_sign": {"agree": 2, "disagree": 0, "too_close_to_tell": 1}, "on_each_pair's_order": {"agree": 3, "disagree": 0}, "mean_difference": -0.05, "mean_absolute_difference_as_percent_of_the_mean_size": 34.1, "mean_absolute_difference_in_changes_between_members_as_percent_of_their_mean_size": 21.1}, "HSE06 against r²SCAN+rVV10": {"on_each_member's_sign": {"agree": 2, "disagree": 0, "too_close_to_tell": 1}, "on_each_pair's_order": {"agree": 3, "disagree": 0}, "mean_difference": -0.01, "mean_absolute_difference_as_percent_of_the_mean_size": 15.9, "mean_absolute_difference_in_changes_between_members_as_percent_of_their_mean_size": 26.3}}}]}